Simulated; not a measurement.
{"material": "amorphous Si₆₉Y₂₃La₈ oxide", "family": "silicate, aluminate and oxynitride glasses", "design": {"Al": 0, "Mg": 0, "Sr": 0, "La": 8, "Y": 23, "Sc": 0, "Ta": 0, "Ti": 0, "nitrogen": 0}, "nominal_atomic_percent": {"Si": 24.25, "Y": 8.08, "La": 2.81, "O": 64.85}, "method": "One small cell of this glass, which a learned potential quenched from the melt. r²SCAN in the DFT code relaxed the atoms without spin, in a cell whose volume the potential had set, and HSE06 was run on the result. A gap lies between a cell's highest filled and lowest empty levels at Γ, so tail and defect states count. The formation energy is from the elements' crystals and O₂ and N₂ molecules, with no correction. The quench is many orders of magnitude faster than any real melt's, and the glass has no hydrogen or pores, so a deposited film may be denser or lighter. This composition may crystallise or unmix when it is really melted.", "check_against_measurements": "None of these values has been checked against measurements.", "atoms_in_the_cell": {"La": 3, "O": 53, "Si": 19, "Y": 7}, "shows_crystalline_order": false, "formation_energy_ev_per_atom": -3.196, "r2scan_gap_ev": 4.416, "hse06_gap_ev": 5.603, "relaxation": {"converged": true, "steps": 19, "energy_change_ev": -0.203, "largest_force_left_ev_per_angstrom": 0.038}, "structure_from_the_learned_potential": {"cubic_cell_side_angstrom": 10.606, "positions_angstrom": {"La": [[1.31, 8.543, 8.265], [8.964, 0.943, 7.017], [10.333, 0.874, 0.258]], "O": [[7.213, 7.926, 7.884], [1.579, 2.653, 0.774], [2.851, 7.886, 5.968], [2.757, 4.524, 9.743], [0.837, 4.441, 7.858], [1.549, 1.998, 6.295], [3.472, 8.911, 10.239], [5.172, 8.937, 6.337], [6.718, 4.875, 4.354], [1.812, 4.917, 1.923], [5.54, 10.126, 2.596], [6.713, 8.032, 3.638], [2.211, 5.462, 5.287], [8.516, 0.019, 9.58], [6.001, 9.471, 10.249], [4.384, 5.051, 2.649], [8.672, 2.501, 0.81], [8.903, 7.314, 10.021], [4.218, 8.135, 3.902], [2.478, 2.014, 8.919], [0.948, 2.962, 3.585], [0.045, 0.56, 2.588], [0.405, 6.916, 3.214], [8.918, 5.887, 2.207], [7.878, 3.084, 8.872], [4.165, 2.87, 0.225], [5.115, 7.753, 1.477], [5.067, 6.83, 9.756], [2.139, 7.939, 1.666], [9.627, 4.837, 4.42], [10.237, 0.344, 5.115], [6.691, 4.108, 0.436], [8.93, 7.392, 4.633], [8.471, 5.625, 7.973], [2.72, 6.279, 7.838], [4.741, 5.928, 6.069], [0.207, 0.923, 8.366], [5.828, 2.728, 2.696], [2.371, 10.371, 7.521], [3.332, 10.37, 4.87], [0.892, 9.36, 10.597], [6.459, 1.421, 10.312], [1.03, 6.461, 9.727], [8.618, 9.764, 3.362], [2.774, 0.045, 1.508], [8.526, 1.85, 3.812], [3.283, 2.67, 2.846], [9.829, 8.005, 7.649], [4.633, 3.574, 4.986], [7.652, 9.465, 5.761], [6.524, 4.166, 6.912], [9.067, 3.268, 6.689], [6.61, 10.518, 7.907]], "Si": [[8.636, 7.216, 8.437], [2.335, 9.27, 0.806], [9.433, 0.544, 3.678], [8.014, 4.131, 7.586], [2.717, 2.947, 10.18], [4.637, 3.598, 3.353], [1.712, 5.366, 8.784], [6.616, 9.114, 7.001], [3.908, 8.972, 5.32], [1.702, 1.203, 7.716], [5.433, 8.577, 2.857], [4.955, 8.228, 10.493], [9.609, 6.252, 3.66], [6.923, 0.0, 9.551], [3.177, 6.281, 6.282], [5.727, 4.679, 5.586], [8.003, 8.657, 4.345], [1.812, 3.38, 2.309], [7.436, 2.833, 10.431]], "Y": [[4.764, 1.138, 1.527], [2.553, 6.506, 3.219], [10.488, 7.019, 0.884], [1.675, 0.904, 4.248], [7.977, 3.779, 2.917], [4.83, 5.126, 0.425], [0.481, 3.945, 5.758]]}}, "structure_relaxed_by_dft": {"cubic_cell_side_angstrom": 10.606, "positions_angstrom": {"La": [[1.26, 8.626, 8.286], [8.946, 0.992, 6.619], [10.307, 1.049, 0.068]], "O": [[7.243, 7.841, 7.863], [1.508, 2.73, 0.858], [2.931, 7.906, 6.014], [2.664, 4.499, 9.736], [0.768, 4.539, 7.866], [1.439, 1.959, 6.285], [3.623, 9.304, 10.539], [5.245, 9.007, 6.354], [6.81, 4.851, 4.416], [1.865, 4.982, 1.971], [5.595, 10.15, 2.58], [6.694, 7.979, 3.688], [2.289, 5.494, 5.293], [8.561, 10.491, 9.89], [6.116, 9.345, 10.203], [4.441, 5.121, 2.634], [8.499, 2.624, 0.867], [8.911, 7.295, 10.011], [4.217, 8.233, 3.919], [1.886, 2.018, 9.039], [0.988, 2.938, 3.588], [10.504, 0.621, 2.376], [0.418, 6.95, 3.256], [8.964, 5.857, 2.22], [8.012, 2.953, 8.835], [4.023, 2.696, 0.078], [5.147, 7.761, 1.531], [4.76, 6.939, 9.803], [2.091, 8.011, 1.654], [9.715, 4.787, 4.394], [10.374, 0.145, 4.905], [6.468, 4.113, 0.039], [8.926, 7.299, 4.658], [8.48, 5.548, 8.036], [2.72, 6.286, 7.853], [4.806, 5.911, 6.124], [0.06, 0.56, 8.077], [5.875, 2.805, 2.63], [2.502, 10.436, 7.663], [3.312, 10.411, 4.978], [0.991, 9.588, 10.586], [6.445, 1.368, 10.26], [1.045, 6.537, 9.764], [8.629, 9.638, 3.289], [2.668, 0.105, 1.893], [8.525, 1.686, 3.994], [3.345, 2.757, 2.806], [9.881, 7.853, 7.607], [4.67, 3.611, 4.952], [7.726, 9.411, 5.745], [6.538, 4.079, 6.946], [9.094, 3.304, 6.609], [6.843, 10.468, 7.928]], "Si": [[8.678, 7.146, 8.426], [2.313, 9.431, 0.943], [9.443, 0.423, 3.565], [8.051, 4.072, 7.595], [2.547, 2.926, 10.174], [4.692, 3.673, 3.321], [1.671, 5.43, 8.791], [6.711, 9.081, 7.012], [3.945, 9.033, 5.373], [1.567, 1.11, 7.664], [5.459, 8.611, 2.887], [4.926, 8.304, 10.585], [9.65, 6.214, 3.666], [7.013, 10.538, 9.606], [3.241, 6.299, 6.32], [5.78, 4.658, 5.616], [8.028, 8.571, 4.339], [1.852, 3.442, 2.34], [7.354, 2.829, 10.347]], "Y": [[4.753, 1.166, 1.527], [2.568, 6.599, 3.235], [10.437, 7.057, 0.902], [1.717, 0.836, 4.024], [8.072, 3.693, 3.037], [4.684, 5.12, 0.359], [0.58, 3.975, 5.778]]}}, "run_times": ["a learned potential's quench at 7 K/ps in LAMMPS, 4 melts to a run, 4 runs (401 atoms): 4,152 to 4,268 s each on 4 vCPUs (AMD EPYC).", "a learned potential's quench of 6 small cells in LAMMPS (77 atoms): 247 s on 4 vCPUs (AMD EPYC).", "r²SCAN relaxation, 6 runs (77 to 82 atoms): 36 to 74 s each on 16 vCPUs (AMD EPYC, Intel Xeon).", "r²SCAN single point, 6 runs (77 to 82 atoms): 6 to 11 s each on 16 vCPUs (AMD EPYC, Intel Xeon).", "HSE06 single point, 6 runs (77 to 82 atoms): 11 to 22 s each on 16 vCPUs (AMD EPYC, Intel Xeon)."]}